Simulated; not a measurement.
{"formula": "Ag5BiF8", "space_group": "I-4", "property": "effective masses", "method": {"name": "r²SCAN without spin–orbit coupling or phonons, as the bare bands' conductivity masses, averaged over each edge's carriers at 300 K", "program": "The DFT code and BoltzTraP2 26.3.1", "known_error": "We have no test on bands as narrow as its holes', whose masses depend strongly on the functional, and whose real carriers often hop as small polarons, while in our tests the electrons' masses of 12 semiconductors were 8% off HSE06's."}, "notes": ["A carrier's mass is the harmonic mean over directions.", "The distance to the next band is the least at one k-point, among the states within 0.1 eV of the edge.", "Spin–orbit coupling on its heavy atoms can change the masses markedly.", "Coordinates of k are in the reciprocal axes of the conventional cell.", "The remaining notes are on the crystal's structure and ground state.", "r²SCAN puts Cu's and Ag's filled d levels too high, so such a compound's gap is typically 1 to 2 eV too narrow, and can close."], "caution": "Some of these results are doubtful; see the notes after them.", "values": {"electron_mass_mₑ": 1.9, "electron_masses_by_direction_mₑ": {"in the ab plane": 1.5, "along c": 3.6}, "electron_density_of_states_mass_mₑ": 2.6, "effective_density_of_conduction_states_at_300_K_per_cm3": 1e+20, "conduction_bottom_at": "Γ", "distance_to_the_next_conduction_band_eV": 2.87, "hole_mass_mₑ": 13, "hole_masses_by_direction_mₑ": {"in the ab plane": 11, "along c": 20}, "hole_density_of_states_mass_mₑ": 20, "effective_density_of_valence_states_at_300_K_per_cm3": 2.2e+21, "valence_top_at": "zone-boundary point k = (0.5, 0.5, 0.5)", "distance_to_the_next_valence_band_eV": 0.13}, "structure": {"cell": {"a": 7.301, "c": 7.365}, "sites": [["Ag", "2a", 0, 0, 0], ["Ag", "8g", 0.0927, 0.2504, 0.6635], ["Bi", "2c", 0, 0.5, 0.25], ["F", "8g", 0.0478, 0.3214, 0.9834], ["F", "8g", 0.0706, 0.2009, 0.3345]], "relaxed_in": "r²SCAN", "starting_structure": "a guess, made by putting other elements into another crystal's structure, and relaxing or resizing it with learned potentials"}, "ground_state": {"method": "r²SCAN", "program": "dft", "energy_above_hull_meV_per_atom": 1, "magnetic_order": "none"}, "notes_on_the_results": {"notes": ["HSE06 puts the valence top near k = (0.75, 0.25, 0), so the holes' masses may differ from these.", "With spin–orbit coupling the conduction bottom is at a point near k = (0, 0, 0.17), so the electrons' masses may differ from these."]}, "run_times": {"this_property": ["r²SCAN single point with band energies, 2 runs (14 atoms, 4×4×4 k-mesh): 10 s (bands at 2 k-points) and 19 s (bands at 42 k-points) on 4 vCPUs (AMD EPYC).", "r²SCAN single point with band energies, 4 runs (14 atoms, 4×4×4 k-mesh): from 19 s (bands at 190 k-points) to 35 s (bands at 320 k-points) on 16 vCPUs (AMD EPYC), summing to 2.0 min.", "BoltzTraP2, band interpolation and Boltzmann transport (14 atoms, 5 bands, 452 irreducible k-points): 5 s on 4 vCPUs (AMD EPYC).", "Together these used 34 vCPU-minutes."]}}